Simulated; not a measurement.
{"formula": "NiIr2Se4", "space_group": "Fd-3m", "property": "Bader charges", "method": {"name": "r²SCAN, with Bader's analysis of the density", "program": "our DFT code", "known_error": "In our tests on over 100 crystals, our DFT code's and VASP's mean charges of an element differed by 0.01 e in the median, and by about 0.3 e at most, in perchlorates, where our DFT code's match a calculation with all the electrons."}, "notes": ["A Bader charge is not an oxidation state: in a salt it's usually smaller, and in an alloy it also counts how the atoms share the space.", "Our own script averages the atoms' charges, and gives any maximum of the density on a bond between two like atoms of a non-metal or metalloid to those atoms.", "Electrons between the atoms, as in an electride, count as an atom's unless the density has a maximum there.", "The values leave out spin–orbit coupling."], "structure": {"origin_choice": 2, "cell": {"a": 10.207}, "sites": [["Ni", "8a", 0.125, 0.125, 0.125], ["Ir", "16d", 0.5, 0.5, 0.5], ["Se", "32e", 0.2561, 0.2561, 0.2561]], "relaxed_in": "r²SCAN", "starting_structure": "a guess, made by putting other elements into a structure that a learned potential had relaxed, and scaling its cell"}, "values": {"mean_charges_e": {"Ni": 0.35, "Ir": 0.24, "Se": -0.21}, "mean_basin_volumes_Å3": {"Ni": 14.9, "Ir": 17.0, "Se": 21.0}}, "ground_state": {"method": "r²SCAN", "program": "our DFT code", "energy_above_hull_meV_per_atom": 26, "magnetic_order": "none"}, "run_times": {"this_property": ["Our DFT code, r²SCAN single point with Bader charges (14 atoms, 7×7×7 k-mesh): 33 s on 4 vCPUs (Intel Xeon)."]}}